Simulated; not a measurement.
{"material": "Fm-3m CaSe(100) on P-3m1 SrZn₂P₂(0001)", "family": "junctions of semiconductors and insulators", "design": {"substrate": "SrZn2P2", "film": "CaSe", "fit": 1}, "method": "One abrupt interface between two stoichiometric slabs in vacuum, at 0 K, with the film strained to the substrate. Indices are on the axes of each space group's standard setting. Each crystal was relaxed beforehand in r²SCAN+rVV10 in VASP. The learned potential PET-MAD ranked its faces and endings, and with D3 chose the arrangement, and but for magnetic metals and some other magnets set the film's thinning and inner displacements and each slab's far face, which DFT holds as they are. r²SCAN+rVV10 in our DFT code (PAW, 480 eV, dipole correction) relaxed up to 6 Å on each side of the interface, and the same atoms of each slab alone, for up to three pairs of endings. The values are those of the pair with the highest work of separation less the cost of its two cuts, which is the potential's less what the bare slabs gain in DFT. Band edges are those of the unstrained bulk crystals in HSE06, plus any spin–orbit shift from r²SCAN in VASP, lined up by the atoms' potentials in each slab's middle, and followed to the interface along any field there.", "check_against_measurements": {"summary": "The valence offsets were compared with published measurements on 103 pairs, whatever face was measured, and the conduction offsets on 40, many of them derived from measured gaps. They were 0.91 and 0.93 eV off (root mean square). Half of the valence offsets were within 0.38 eV, but 19 missed by over 1 eV, and the worst by 3.9 eV. Sorted afterwards, those with a face that is said to be made neutral by a partly filled plane, or with a warning of a field, did no better than predicting no change, and those with a gap of over 6 eV were about 1.2 eV off. The work and the dipole are unchecked. About a fifth of the library was added after this comparison: most of its magnets, ordered alloys and semimetals, every crystal of over 24 atoms, and those with Pr, Nd or a noble gas.", "properties": {"valence offset": {"bar": "missed, with a mean error in a change of 0.92 eV, against a bar of 0.35 and 1.76 for predicting no change", "least_change_taken_as_resolved": "0.95 eV"}, "conduction offset": {"bar": "missed, with a mean error in a change of 0.70 eV, against a bar of 0.35 and 1.42 for predicting no change", "least_change_taken_as_resolved": "0.95 eV"}}}, "known_limit": "Our DFT code often warns that a k-mesh, which is shifted off Γ, lacks the crystal's symmetry. For 107 bulk crystals with that warning, the HSE06 gaps were within 0.1 eV of VASP's. Its effect on the slabs is untested.", "warnings": ["Nothing tests how far the two crystals would react in time, or whether this interface could be grown. Other faces, endings or oxygen contents can give very different values."], "substrate": {"formula": "SrZn2P2", "space_group": "P-3m1", "lattice_lengths_A": [4.068, 4.068, 7.079], "face": "(0001)", "cells_in_the_ending": 1, "outer_planes_before_relaxing": "Zn, P at 0.7 Å, Sr at 2.6 Å", "on_the_relaxed_bare_face": "each element's outermost atom lies at a depth of 0.0 Å for Zn, 0.3 Å for P and 2.4 Å for Sr", "hse06_gap_eV": 1.45, "r2scan_rvv10_gap_without_spin_orbit_coupling_eV": 1.05, "spin_orbit_coupling_included": true, "bare_ionisation_energy_eV": 5.01, "bare_electron_affinity_eV": 3.57}, "film": {"formula": "CaSe", "space_group": "Fm-3m", "lattice_lengths_A": [5.92, 5.92, 5.92], "face": "(100)", "cells_in_the_ending": 1, "outer_planes_before_relaxing": "CaSe, CaSe at 3.0 Å", "on_the_relaxed_bare_face": "each element's outermost atom lies at a depth of 0.0 Å for Se and 0.1 Å for Ca", "note": "The lattice lengths are the unstrained crystal's, and the bare levels the strained film's.", "hse06_gap_eV": 2.85, "r2scan_rvv10_gap_without_spin_orbit_coupling_eV": 2.46, "spin_orbit_coupling_included": true, "bare_ionisation_energy_eV": 4.98, "bare_electron_affinity_eV": 2.13}, "fit": "5 cells of CaSe(100) on 6 of SrZn₂P₂(0001), with [011] along [11-20], in 86.0 Å² and 190 atoms; the film is strained by +1.0% and −2.8% in the plane and +0.5% along its normal", "values": {"valence_offset_eV": -0.9, "conduction_offset_eV": 0.51, "work_of_separation_J_per_m2": 0.57, "shortest_distance_across_A": 2.67, "interface_dipole_eV": -0.93, "alignment": "straddling (type I), with the lower conduction edge in SrZn₂P₂ and the higher valence edge in SrZn₂P₂"}, "standard_errors": {}, "definitions": {"valence_offset_eV": "The film's valence edge less the substrate's.", "conduction_offset_eV": "The film's conduction edge less the substrate's.", "work_of_separation_J_per_m2": "The energy to part the interface into two relaxed slabs, with the film still strained.", "shortest_distance_across_A": "The shortest distance between an atom of the substrate and one of the film.", "interface_dipole_eV": "How far joining raises the film's levels against the substrate's, from where a common vacuum level puts them."}, "search": ["the learned potential PET-MAD, with D3's dispersion, relaxed 32 placings, and has a work of separation of 0.67 J/m² for this one", "SrZn₂P₂ ends, before relaxing and in one cell of its face, in Zn, P at 0.7 Å, Sr at 2.6 Å", "CaSe ends, before relaxing and in one cell of its face, in CaSe, CaSe at 3.0 Å"], "other_endings": [], "bonding": "shortest distance across 2.67 Å (Se–Zn, the film's atom first); contacts within 1.17 times their covalent radii and 0.7 Å of both atoms' shortest: Se–Zn 3.5 per nm² at 2.67–2.75 Å, Ca–P 2.3 per nm² at 3.16–3.19 Å, Ca–Zn 7.0 per nm² at 3.17–3.35 Å", "structure": {"cell_A": [[4.068, 0.0, 0.0], [0.0, 21.138, 0.0], [0.0, 0.0, 60.48]], "symbols": "Zn P Sr P Zn Zn P Sr P Zn Zn P Sr P Zn Zn P Sr P Zn Zn P Sr P Zn Zn P Sr P Zn Zn P Sr P Zn Zn P Sr P Zn Zn P Sr P Zn Zn P Sr P Zn Zn P Sr P Zn Zn P Sr P Zn Zn P Sr P Zn Zn P Sr P Zn Zn P Sr P Zn Zn P Sr P Zn Zn P Sr P Zn Zn P Sr P Zn Zn P Sr P Zn Zn P Sr P Zn Zn P Sr P Zn Zn P Sr P Zn Zn P Sr P Zn Zn P Sr P Zn Ca Se Ca Se Ca Se Ca Se Ca Se Ca Se Ca Se Ca Se Ca Se Ca Se Ca Se Ca Se Ca Se Ca Se Ca Se Ca Se Ca Se Ca Se Ca Se Ca Se Ca Se Ca Se Ca Se Ca Se Ca Se Ca Se Ca Se Ca Se Ca Se Ca Se Ca Se Ca Se Ca Se Ca Se Ca Se", "substrate_atoms": 120, "positions_from_the_learned_potential_A": [[2.03, 1.18, 6.92], [4.06, 2.35, 7.26], [4.07, 0.0, 9.33], [2.03, 1.17, 11.27], [-0.0, 2.35, 11.93], [2.03, 1.17, 13.77], [-0.0, 2.35, 14.44], [0.0, 0.0, 16.39], [2.03, 1.17, 18.34], [-0.0, 2.35, 19.01], [2.03, 1.17, 20.85], [-0.0, 2.35, 21.52], [0.0, 0.0, 23.47], [2.03, 1.17, 25.42], [-0.0, 2.35, 26.09], [2.03, 1.17, 27.93], [4.05, 2.34, 28.55], [0.0, 0.0, 30.41], [2.11, 1.25, 32.34], [0.08, 2.35, 32.68], [4.07, 4.7, 6.92], [2.03, 5.87, 7.26], [2.03, 3.52, 9.33], [4.07, 4.7, 11.27], [2.03, 5.87, 11.93], [-0.0, 4.7, 13.77], [2.03, 5.87, 14.44], [2.03, 3.52, 16.39], [-0.0, 4.7, 18.34], [2.03, 5.87, 19.01], [-0.0, 4.7, 20.85], [2.03, 5.87, 21.52], [2.03, 3.52, 23.47], [-0.0, 4.7, 25.42], [2.03, 5.87, 26.09], [-0.0, 4.7, 27.93], [2.05, 5.89, 28.57], [1.99, 3.56, 30.39], [3.93, 4.63, 32.37], [1.87, 5.66, 33.05], [2.03, 8.22, 6.92], [4.06, 9.4, 7.26], [4.07, 7.05, 9.33], [2.03, 8.22, 11.27], [-0.0, 9.39, 11.93], [2.03, 8.22, 13.77], [-0.0, 9.39, 14.44], [-0.0, 7.05, 16.39], [2.03, 8.22, 18.34], [-0.0, 9.39, 19.01], [2.03, 8.22, 20.85], [-0.0, 9.39, 21.52], [-0.0, 7.05, 23.47], [2.03, 8.22, 25.42], [-0.0, 9.39, 26.09], [2.03, 8.22, 27.93], [4.06, 9.4, 28.62], [0.05, 7.03, 30.55], [2.18, 8.05, 32.62], [0.18, 9.24, 33.23], [4.07, 11.74, 6.92], [2.03, 12.92, 7.26], [2.03, 10.57, 9.33], [4.07, 11.74, 11.27], [2.03, 12.92, 11.93], [-0.0, 11.74, 13.77], [2.03, 12.92, 14.44], [2.03, 10.57, 16.39], [-0.0, 11.74, 18.34], [2.03, 12.92, 19.01], [-0.0, 11.74, 20.85], [2.03, 12.92, 21.52], [2.03, 10.57, 23.47], [-0.0, 11.74, 25.42], [2.03, 12.92, 26.09], [-0.0, 11.74, 27.93], [2.04, 12.91, 28.64], [2.0, 10.52, 30.66], [3.94, 11.67, 32.69], [1.86, 12.95, 33.25], [2.03, 15.27, 6.92], [4.06, 16.44, 7.26], [4.07, 14.09, 9.33], [2.03, 15.27, 11.27], [-0.0, 16.44, 11.93], [2.03, 15.27, 13.77], [-0.0, 16.44, 14.44], [-0.0, 14.09, 16.39], [2.03, 15.27, 18.34], [-0.0, 16.44, 19.01], [2.03, 15.27, 20.85], [-0.0, 16.44, 21.52], [-0.0, 14.09, 23.47], [2.03, 15.27, 25.42], [-0.0, 16.44, 26.09], [2.03, 15.27, 27.93], [4.07, 16.43, 28.63], [0.03, 14.07, 30.67], [2.2, 15.34, 32.69], [0.23, 16.63, 33.2], [4.07, 18.79, 6.92], [2.03, 19.96, 7.26], [2.03, 17.62, 9.33], [4.07, 18.79, 11.27], [2.03, 19.96, 11.93], [4.07, 18.79, 13.77], [2.03, 19.96, 14.44], [2.03, 17.62, 16.39], [4.07, 18.79, 18.34], [2.03, 19.96, 19.01], [4.07, 18.79, 20.85], [2.03, 19.96, 21.52], [2.03, 17.62, 23.47], [4.07, 18.79, 25.42], [2.03, 19.96, 26.09], [4.07, 18.79, 27.93], [2.03, 19.95, 28.58], [2.03, 17.61, 30.57], [3.95, 18.93, 32.57], [1.88, 20.13, 32.87], [3.08, 2.65, 53.45], [1.04, 0.54, 53.56], [1.04, 0.54, 50.58], [3.07, 2.65, 50.54], [3.07, 2.65, 47.6], [1.04, 0.54, 47.6], [1.04, 0.54, 44.62], [3.07, 2.65, 44.62], [3.07, 2.65, 41.65], [1.04, 0.54, 41.65], [1.04, 0.52, 38.66], [3.09, 2.67, 38.64], [3.05, 2.63, 35.7], [1.05, 0.48, 35.73], [3.08, 19.56, 53.45], [1.04, 17.45, 53.56], [1.04, 17.45, 50.58], [3.07, 19.56, 50.54], [3.07, 19.56, 47.6], [1.04, 17.45, 47.6], [1.04, 17.45, 44.62], [3.07, 19.56, 44.62], [3.07, 19.56, 41.65], [1.04, 17.45, 41.65], [1.02, 17.42, 38.7], [3.06, 19.53, 38.68], [3.14, 19.51, 35.74], [0.97, 17.34, 35.73], [3.08, 15.33, 53.45], [1.04, 13.22, 53.56], [1.04, 13.22, 50.58], [3.07, 15.34, 50.54], [3.07, 15.34, 47.6], [1.04, 13.22, 47.6], [1.04, 13.22, 44.62], [3.07, 15.34, 44.62], [3.07, 15.34, 41.65], [1.04, 13.22, 41.65], [1.05, 13.21, 38.73], [3.07, 15.32, 38.7], [2.99, 15.28, 35.75], [1.07, 13.2, 35.78], [3.08, 11.11, 53.45], [1.04, 8.99, 53.56], [1.04, 9.0, 50.58], [3.07, 11.11, 50.54], [3.07, 11.11, 47.6], [1.04, 8.99, 47.6], [1.04, 8.99, 44.62], [3.07, 11.11, 44.62], [3.07, 11.11, 41.65], [1.04, 8.99, 41.65], [1.02, 9.02, 38.71], [3.07, 11.12, 38.7], [3.09, 11.15, 35.72], [0.97, 9.08, 35.77], [3.08, 6.88, 53.45], [1.04, 4.77, 53.56], [1.04, 4.77, 50.58], [3.07, 6.88, 50.54], [3.07, 6.88, 47.6], [1.04, 4.77, 47.6], [1.04, 4.77, 44.62], [3.07, 6.88, 44.62], [3.07, 6.88, 41.65], [1.04, 4.77, 41.65], [1.07, 4.79, 38.66], [3.08, 6.91, 38.66], [3.09, 6.97, 35.69], [1.15, 4.85, 35.68]], "relaxed_positions_A": [[2.03, 1.18, 6.92], [4.06, 2.35, 7.26], [4.07, 0.0, 9.33], [2.03, 1.17, 11.27], [0.0, 2.35, 11.93], [2.03, 1.17, 13.77], [0.0, 2.35, 14.44], [0.0, 0.0, 16.39], [2.03, 1.17, 18.34], [0.0, 2.35, 19.01], [2.03, 1.17, 20.85], [0.0, 2.35, 21.52], [0.0, 0.0, 23.47], [2.03, 1.17, 25.42], [0.0, 2.35, 26.09], [2.03, 1.17, 27.93], [4.06, 2.34, 28.55], [-0.0, 0.01, 30.42], [2.1, 1.25, 32.38], [0.07, 2.35, 32.69], [4.07, 4.7, 6.92], [2.03, 5.87, 7.26], [2.03, 3.52, 9.33], [4.07, 4.7, 11.27], [2.03, 5.87, 11.93], [0.0, 4.7, 13.77], [2.03, 5.87, 14.44], [2.03, 3.52, 16.39], [0.0, 4.7, 18.34], [2.03, 5.87, 19.01], [0.0, 4.7, 20.85], [2.03, 5.87, 21.52], [2.03, 3.52, 23.47], [0.0, 4.7, 25.42], [2.03, 5.87, 26.09], [0.0, 4.7, 27.93], [2.04, 5.89, 28.57], [1.99, 3.57, 30.39], [3.94, 4.63, 32.39], [1.88, 5.66, 33.07], [2.03, 8.22, 6.92], [4.06, 9.4, 7.26], [4.07, 7.05, 9.33], [2.03, 8.22, 11.27], [0.0, 9.39, 11.93], [2.03, 8.22, 13.77], [0.0, 9.39, 14.44], [0.0, 7.05, 16.39], [2.03, 8.22, 18.34], [0.0, 9.39, 19.01], [2.03, 8.22, 20.85], [0.0, 9.39, 21.52], [0.0, 7.05, 23.47], [2.03, 8.22, 25.42], [0.0, 9.39, 26.09], [2.03, 8.22, 27.93], [4.06, 9.4, 28.62], [0.05, 7.04, 30.55], [2.17, 8.05, 32.64], [0.17, 9.25, 33.24], [4.07, 11.74, 6.92], [2.03, 12.92, 7.26], [2.03, 10.57, 9.33], [4.07, 11.74, 11.27], [2.03, 12.92, 11.93], [0.0, 11.74, 13.77], [2.03, 12.92, 14.44], [2.03, 10.57, 16.39], [0.0, 11.74, 18.34], [2.03, 12.92, 19.01], [0.0, 11.74, 20.85], [2.03, 12.92, 21.52], [2.03, 10.57, 23.47], [0.0, 11.74, 25.42], [2.03, 12.92, 26.09], [0.0, 11.74, 27.93], [2.04, 12.91, 28.64], [2.0, 10.52, 30.65], [3.94, 11.67, 32.71], [1.86, 12.96, 33.27], [2.03, 15.27, 6.92], [4.06, 16.44, 7.26], [4.07, 14.09, 9.33], [2.03, 15.27, 11.27], [0.0, 16.44, 11.93], [2.03, 15.27, 13.77], [0.0, 16.44, 14.44], [0.0, 14.09, 16.39], [2.03, 15.27, 18.34], [0.0, 16.44, 19.01], [2.03, 15.27, 20.85], [0.0, 16.44, 21.52], [0.0, 14.09, 23.47], [2.03, 15.27, 25.42], [0.0, 16.44, 26.09], [2.03, 15.27, 27.93], [4.07, 16.44, 28.63], [0.03, 14.07, 30.65], [2.2, 15.34, 32.71], [0.23, 16.63, 33.21], [4.07, 18.79, 6.92], [2.03, 19.96, 7.26], [2.03, 17.62, 9.33], [4.07, 18.79, 11.27], [2.03, 19.96, 11.93], [4.07, 18.79, 13.77], [2.03, 19.96, 14.44], [2.03, 17.62, 16.39], [4.07, 18.79, 18.34], [2.03, 19.96, 19.01], [4.07, 18.79, 20.85], [2.03, 19.96, 21.52], [2.03, 17.62, 23.47], [4.07, 18.79, 25.42], [2.03, 19.96, 26.09], [4.07, 18.79, 27.93], [2.03, 19.95, 28.58], [2.03, 17.6, 30.57], [3.95, 18.94, 32.6], [1.89, 20.13, 32.87], [3.08, 2.65, 53.47], [1.04, 0.54, 53.58], [1.04, 0.54, 50.6], [3.08, 2.65, 50.56], [3.08, 2.65, 47.62], [1.04, 0.54, 47.62], [1.04, 0.54, 44.64], [3.08, 2.65, 44.64], [3.08, 2.65, 41.67], [1.04, 0.54, 41.67], [1.05, 0.53, 38.69], [3.09, 2.67, 38.67], [3.06, 2.63, 35.72], [1.04, 0.48, 35.76], [3.08, 19.56, 53.47], [1.04, 17.45, 53.58], [1.04, 17.45, 50.6], [3.08, 19.56, 50.56], [3.08, 19.56, 47.62], [1.04, 17.45, 47.62], [1.04, 17.45, 44.64], [3.08, 19.56, 44.64], [3.08, 19.56, 41.67], [1.04, 17.45, 41.67], [1.03, 17.42, 38.72], [3.07, 19.53, 38.71], [3.14, 19.51, 35.76], [0.98, 17.35, 35.76], [3.08, 15.34, 53.47], [1.04, 13.22, 53.58], [1.04, 13.22, 50.6], [3.08, 15.34, 50.56], [3.08, 15.34, 47.62], [1.04, 13.22, 47.62], [1.04, 13.22, 44.64], [3.08, 15.34, 44.64], [3.08, 15.34, 41.67], [1.04, 13.22, 41.67], [1.05, 13.21, 38.74], [3.07, 15.32, 38.73], [3.0, 15.28, 35.77], [1.08, 13.21, 35.8], [3.08, 11.11, 53.47], [1.04, 8.99, 53.58], [1.04, 9.0, 50.6], [3.08, 11.11, 50.56], [3.08, 11.11, 47.62], [1.04, 9.0, 47.62], [1.04, 9.0, 44.64], [3.08, 11.11, 44.64], [3.08, 11.11, 41.67], [1.04, 9.0, 41.67], [1.03, 9.02, 38.73], [3.07, 11.12, 38.72], [3.09, 11.15, 35.74], [0.97, 9.09, 35.8], [3.08, 6.88, 53.47], [1.04, 4.77, 53.58], [1.04, 4.77, 50.6], [3.08, 6.88, 50.56], [3.08, 6.88, 47.62], [1.04, 4.77, 47.62], [1.04, 4.77, 44.64], [3.08, 6.88, 44.64], [3.08, 6.88, 41.67], [1.04, 4.77, 41.67], [1.07, 4.8, 38.68], [3.08, 6.91, 38.69], [3.1, 6.98, 35.71], [1.16, 4.86, 35.7]], "largest_force_eV_per_A": 0.036}, "run_times": ["structure search with the learned potential PET-MAD and D3 (190 atoms): 189 s on 16 vCPUs (Intel Xeon).", "r²SCAN+rVV10 potentials and edges of a bulk crystal in our DFT code, 2 runs (2 to 5 atoms): 5 to 9 s each on 16 vCPUs (AMD EPYC).", "HSE06 band edges of a bulk crystal in our DFT code, 2 runs (2 to 5 atoms): 5 to 10 s each on 16 vCPUs (AMD EPYC, Intel Xeon).", "r²SCAN+rVV10 relaxation of a slab in our DFT code, 3 runs (70 to 190 atoms): 79 to 837 s each on 16 vCPUs (AMD EPYC).", "r²SCAN+rVV10 single point of a slab in our DFT code (190 atoms): 252 s on 60 vCPUs (AMD EPYC).", "r²SCAN+rVV10 single point of a slab in our DFT code, 2 runs (70 to 120 atoms): 83 to 170 s each on 16 vCPUs (AMD EPYC)."]}